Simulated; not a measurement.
{"material": "amorphous Ge₁₃Ga₈Te₄₁.₁Se₃₇.₉", "family": "chalcogenide glasses", "design": {"Ge": 13, "As": 0, "Sb": 0, "Si": 0, "Ga": 8, "chalcogens": {"Te": 52, "Se": 48}}, "nominal_atomic_percent": {"Ge": 13, "Ga": 8, "Te": 41.08, "Se": 37.92}, "method": "One small cell of this glass, which a learned potential quenched from the melt. r²SCAN-D3 in the DFT code relaxed the atoms without spin, in a cell whose volume the potential had set, and HSE06 was run on the result. A gap lies between a cell's highest filled and lowest empty levels at Γ. The gap without tail states leaves about four orbitals per hundred atoms out of each band. The formation energy is from the elements' crystals, with no correction. The quench is many orders of magnitude faster than any real melt's, and the glass has no hydrogen or pores, so a deposited film may be denser or lighter. This composition may crystallise or unmix when it is really melted. In tests r²SCAN-D3 lowered the potential's resting cells by 20 to 75 meV/atom, so the potential's structures are approximate.", "check_against_measurements": "None of these values has been checked against measurements.", "atoms_in_the_cell": {"Ga": 6, "Ge": 10, "Se": 30, "Te": 32}, "shows_crystalline_order": false, "formation_energy_ev_per_atom": -0.122, "r2scan_gap_ev": 0.216, "r2scan_gap_without_tail_states_ev": 1.297, "hse06_gap_ev": 0.334, "hse06_gap_without_tail_states_ev": 1.745, "relaxation": {"converged": true, "steps": 23, "energy_change_ev": -2.143, "largest_force_left_ev_per_angstrom": 0.038}, "structure_from_the_learned_potential": {"cubic_cell_side_angstrom": 13.728, "positions_angstrom": {"Ga": [[2.267, 5.934, 9.966], [5.358, 0.833, 4.502], [5.075, 11.203, 6.507], [10.196, 3.928, 6.985], [7.643, 9.873, 8.465], [7.669, 2.462, 5.686]], "Ge": [[2.503, 12.844, 6.205], [0.728, 4.918, 12.452], [3.582, 3.176, 5.942], [10.299, 0.533, 8.841], [2.417, 6.536, 4.285], [13.203, 5.57, 5.036], [9.541, 6.861, 9.07], [4.547, 8.122, 8.192], [5.972, 6.587, 0.256], [5.157, 4.31, 2.967]], "Se": [[5.646, 9.529, 9.738], [0.947, 7.159, 6.047], [9.569, 4.52, 9.247], [9.375, 10.624, 10.011], [7.549, 1.15, 3.608], [1.075, 4.774, 3.411], [5.57, 1.766, 6.773], [6.974, 5.718, 11.981], [2.54, 6.427, 12.319], [7.346, 11.677, 6.89], [0.253, 4.601, 10.171], [4.602, 8.93, 5.979], [9.032, 9.382, 4.007], [9.711, 1.445, 6.67], [3.814, 2.331, 3.368], [4.698, 5.83, 4.78], [2.316, 8.117, 8.968], [10.127, 12.58, 1.999], [4.194, 5.147, 0.97], [12.355, 1.708, 9.074], [8.408, 4.7, 5.593], [4.212, 12.423, 4.443], [1.166, 2.947, 0.019], [3.811, 4.354, 8.945], [11.741, 7.656, 8.496], [12.594, 3.96, 6.636], [11.291, 6.496, 3.953], [2.755, 8.495, 2.979], [8.26, 7.819, 7.325], [3.612, 12.164, 8.151]], "Te": [[1.548, 1.485, 6.535], [5.893, 12.909, 0.763], [0.605, 11.145, 5.657], [6.288, 10.302, 1.685], [6.331, 0.36, 10.081], [5.792, 5.819, 8.326], [2.225, 0.697, 10.477], [10.514, 1.807, 0.609], [8.832, 1.045, 10.956], [0.684, 8.052, 1.531], [13.274, 10.68, 10.784], [11.437, 8.934, 4.734], [12.351, 5.762, 0.052], [7.849, 6.8, 2.026], [5.608, 12.115, 11.874], [7.677, 4.043, 2.313], [13.406, 0.535, 3.051], [3.251, 2.26, 12.488], [10.826, 11.758, 8.223], [13.265, 0.532, 11.135], [9.521, 11.403, 13.532], [12.637, 7.97, 10.847], [8.609, 11.936, 4.03], [8.667, 7.585, 11.488], [11.659, 2.649, 2.976], [10.734, 3.902, 12.554], [4.936, 8.92, 13.457], [10.826, 9.076, 0.356], [12.384, 13.031, 5.347], [2.057, 10.49, 11.934], [1.715, 12.009, 0.455], [13.192, 10.547, 1.474]]}}, "structure_relaxed_by_dft": {"cubic_cell_side_angstrom": 13.728, "positions_angstrom": {"Ga": [[2.129, 6.02, 10.073], [5.342, 0.794, 4.562], [5.08, 11.171, 6.64], [10.217, 4.02, 6.832], [7.636, 9.907, 8.517], [7.724, 2.436, 5.595]], "Ge": [[2.471, 12.835, 6.399], [0.554, 4.809, 12.45], [3.596, 3.321, 5.833], [10.181, 0.5, 8.812], [2.56, 6.451, 4.169], [13.329, 5.543, 4.833], [9.593, 6.874, 9.147], [4.478, 8.125, 8.265], [5.978, 6.647, 0.05], [5.294, 4.269, 2.709]], "Se": [[5.69, 9.421, 9.84], [1.111, 6.96, 6.012], [9.707, 4.516, 9.117], [9.284, 10.718, 10.068], [7.508, 0.975, 3.649], [1.193, 4.76, 3.2], [5.596, 1.899, 6.737], [6.816, 5.86, 11.707], [2.181, 6.515, 12.469], [7.319, 11.755, 6.999], [0.05, 4.765, 10.154], [4.735, 8.885, 6.045], [9.098, 9.139, 4.429], [9.803, 1.537, 6.647], [3.848, 2.363, 3.379], [4.878, 5.769, 4.588], [2.27, 8.151, 9.04], [10.298, 12.263, 2.188], [4.207, 5.143, 0.774], [11.979, 1.842, 9.717], [8.467, 4.669, 5.358], [4.147, 12.421, 4.626], [1.095, 2.716, 13.469], [3.896, 4.42, 9.519], [11.693, 7.884, 8.631], [12.553, 3.817, 6.201], [11.598, 6.661, 3.614], [2.979, 8.428, 2.914], [8.112, 7.725, 7.504], [3.502, 11.925, 8.29]], "Te": [[1.568, 1.48, 6.545], [6.589, 12.693, 0.67], [0.648, 11.157, 5.528], [6.29, 10.194, 1.896], [6.055, 0.361, 10.427], [5.635, 5.763, 8.213], [2.453, 1.53, 9.71], [10.352, 1.564, 0.394], [8.654, 1.102, 10.827], [1.111, 8.423, 1.239], [13.186, 10.826, 10.463], [11.596, 8.873, 4.893], [12.344, 5.387, 0.386], [7.817, 6.824, 1.863], [5.792, 11.71, 11.877], [7.794, 4.037, 1.808], [13.394, 0.989, 3.259], [3.254, 1.945, 12.395], [10.759, 11.731, 8.277], [0.07, 0.219, 10.527], [9.753, 11.305, 13.632], [12.271, 8.194, 11.16], [8.654, 11.655, 4.124], [9.095, 7.26, 11.735], [11.074, 2.38, 2.943], [10.192, 4.156, 13.003], [4.872, 9.023, 13.524], [11.487, 9.163, 0.478], [12.377, 12.97, 5.246], [1.704, 11.011, 12.07], [0.71, 12.544, 0.383], [13.243, 10.589, 2.124]]}}, "run_times": ["a learned potential's quench at 0.5 K/ps in LAMMPS, 4 melts to a run, 4 runs (399 to 401 atoms): 4,072 to 4,261 s each on 4 vCPUs (Intel Xeon).", "a learned potential's quench of 6 small cells in LAMMPS (78 atoms): 204 s on 4 vCPUs (AMD EPYC).", "r²SCAN-D3 relaxation, 6 runs (77 to 81 atoms): 191 to 963 s each on 16 vCPUs (AMD EPYC, Intel Xeon).", "r²SCAN-D3 single point, 6 runs (77 to 81 atoms): 12 to 38 s each on 16 vCPUs (AMD EPYC, Intel Xeon).", "HSE06 single point, 6 runs (77 to 81 atoms): 38 to 59 s each on 16 vCPUs (AMD EPYC, Intel Xeon)."]}